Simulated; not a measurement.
{"formula": "Cs2Ge4O9", "space_group": "P6_3/m", "property": "orbital make-up of the electronic states", "method": {"name": "r²SCAN, with Löwdin's projections of the states", "program": "our DFT code", "known_error": "In our tests on 61 crystals, our DFT code and VASP agreed within 0.05 eV on a centre and 1 point on a share nine times in ten, but another choice of orbitals often changes a share by 10 to 60% of itself, and typically moves a centre by 0.1 eV, or by 0.3 for an early metal's d and 0.7 for a metal's p."}, "notes": ["Our DFT code projects the states on free atoms' orbitals, made orthogonal by Löwdin's method, and our own script averages over energy, so counts and shares are approximate.", "A shell's centre is the mean energy of the middle 80% of its filled states, over all its element's atoms, and its marks are the means around their 10% and 90% points. Its count includes its share of the bonds, so a formally empty shell has one too.", "What a shell has below the lowest energy that is counted, as in the 2s bands of N, O and F, is left out, so its count can be short.", "Energies are from the valence-band top, and states are counted down to −12 eV, or −17 for Cs 5p and Ge 4s. A shell may have gaps between its marks, so its centre is a mean and needn't be a level. Weight in a distant band can pull a mark far out, and the centre too.", "The shares of the highest filled and the lowest empty state are means over any states that are degenerate with them. Those within 0.3 eV can differ, since a flatter band nearby can outweigh that state.", "The empty d shell of Cs isn't projected on, so the other atoms' shares take in part of that weight.", "These states are calculated without spin–orbit coupling, which would split Cs 5p.", "The remaining notes are on the crystal's structure and ground state.", "The gap in r²SCAN is typically 20 to 30% too narrow, by our tests."], "caution": "Some of these results are doubtful; see the notes after them.", "values": {"filled_shells": {"Cs 5p": {"electrons_per_atom": 5.9, "centre_eV": -5.96, "lower_mark_eV": -6.5, "upper_mark_eV": -4.3}, "Ge 4s": {"electrons_per_atom": 0.5, "centre_eV": -7.59, "lower_mark_eV": -9.2, "upper_mark_eV": -4.4}, "Ge 4p": {"electrons_per_atom": 1.0, "centre_eV": -4.39, "lower_mark_eV": -6.9, "upper_mark_eV": -1.9}, "O 2p": {"electrons_per_atom": 5.1, "centre_eV": -2.29, "lower_mark_eV": -6.3, "upper_mark_eV": -0.4}}, "shares_within_0.3_eV_of_the_valence_band_top_percent": {"O 2p": 97, "the rest": 2}, "shares_within_0.3_eV_of_the_conduction_band_bottom_percent": {"Ge 4s": 35, "O 2p": 17, "Ge 4p": 1, "the rest": 47}, "shares_of_the_highest_filled_state_percent": {"O 2p": 98, "the rest": 2}, "shares_of_the_lowest_empty_state_percent": {"Ge 4s": 34, "O 2p": 15, "the rest": 51}}, "structure": {"cell": {"a": 7.143, "c": 10.168}, "sites": [["Cs", "4f", "1/3", "2/3", 0.0572], ["Ge", "2b", 0, 0, 0], ["Ge", "6h", 0.3632, 0.142, 0.25], ["O", "6h", 0.4983, 0.4281, 0.25], ["O", "12i", 0.0285, 0.7959, 0.604]], "relaxed_in": "r²SCAN", "starting_structure": "a guess, made by putting other elements into another crystal's structure, and relaxing or resizing it with learned potentials"}, "ground_state": {"method": "r²SCAN", "program": "our DFT code", "energy_above_hull_meV_per_atom": 0, "magnetic_order": "none"}, "notes_on_the_results": {"notes": ["The highest energy at which Cs 5p holds most of the states is −5.61 eV, with no empty range between that and the next filled states.", "The rest of the states lies in shells that aren't named, such as most elements' outer s, or in no orbital, as between the atoms. At the conduction-band bottom it is so large that the named shells are a poor description. Most metals' empty p shells aren't projected on, so their neighbours' counts and shares take in part of that weight."]}, "run_times": {"this_property": ["Our DFT code, r²SCAN single point with density of states (30 atoms, 48 k-points, 486-point k-mesh for the density of states): 56 s on 16 vCPUs (Intel Xeon)."]}}